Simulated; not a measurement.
{"material": "P3₁21 BiPO₄(10-10) on Fm-3m SrTe(100)", "family": "junctions of semiconductors and insulators", "design": {"substrate": "SrTe", "film": "BiPO4", "fit": 1}, "method": "One abrupt interface between two stoichiometric slabs in vacuum, at 0 K, with the film strained to the substrate. Indices are on the axes of each space group's standard setting. Each crystal was relaxed beforehand in r²SCAN+rVV10 in VASP. The learned potential PET-MAD ranked its faces and endings, and with D3 chose the arrangement, and but for magnetic metals and some other magnets set the film's thinning and inner displacements and each slab's far face, which DFT holds as they are. r²SCAN+rVV10 in our DFT code (PAW, 480 eV, dipole correction) relaxed up to 6 Å on each side of the interface, and the same atoms of each slab alone, for up to three pairs of endings. The values are those of the pair with the highest work of separation less the cost of its two cuts, which is the potential's less what the bare slabs gain in DFT. A further search with PET-MAD and D3 then tried BiPO₄(10-10) with further neutral cuts. Its best pair of endings was relaxed in the same way, with its next if that was within 0.5 J/m², unless the potential put them over 1.5 J/m² behind the first search's best. They're ranked against single points of the first search's leading pair on that build, whose relaxed bare substrate they use where they share it. In that ranking the cuts' costs are from the bare slabs' DFT energies. Any lead of under 0.4 J/m² then counts as a tie, as does one against a further pair that rests on the cost of a slab whose two faces are unlike. Band edges are those of the unstrained bulk crystals in HSE06, plus any spin–orbit shift, lined up by the atoms' potentials in each slab's middle, and followed to the interface along any field there. The spin–orbit shifts of BiPO₄ are HSE06's own, on that build. They're how far the whole zone's edges move, against the mean potential, when the coupling is turned on. The spin–orbit shifts of SrTe are from r²SCAN in VASP.", "check_against_measurements": {"summary": "The valence offsets were compared with published measurements on 103 pairs, whatever face was measured, and the conduction offsets on 40, many of them derived from measured gaps. They were 0.91 and 0.93 eV off (root mean square). Half of the valence offsets were within 0.38 eV, but 19 missed by over 1 eV, and the worst by 3.9 eV. Sorted afterwards, those with a face that is said to be made neutral by a partly filled plane, or with a warning of a field, did no better than predicting no change, and those with a gap of over 6 eV were about 1.2 eV off. The work and the dipole are unchecked. About a fifth of the library was added after this comparison: most of its magnets, ordered alloys and semimetals, every crystal of over 24 atoms, and those with Pr, Nd or a noble gas.", "properties": {"valence offset": {"bar": "missed, with a mean error in a change of 0.92 eV, against a bar of 0.35 and 1.76 for predicting no change", "least_change_taken_as_resolved": "0.95 eV"}, "conduction offset": {"bar": "missed, with a mean error in a change of 0.70 eV, against a bar of 0.35 and 1.42 for predicting no change", "least_change_taken_as_resolved": "0.95 eV"}}}, "known_limit": "Our DFT code often warns that a k-mesh, which is shifted off Γ, lacks the crystal's symmetry. For 107 bulk crystals with that warning, the HSE06 gaps were within 0.1 eV of VASP's. Its effect on the slabs is untested.", "warnings": ["Nothing tests how far the two crystals would react in time, or whether this interface could be grown. Other faces, endings or oxygen contents can give very different values."], "caution": "Some of these results are doubtful; see the notes after them.", "substrate": {"formula": "SrTe", "space_group": "Fm-3m", "lattice_lengths_A": [6.679, 6.679, 6.679], "face": "(100)", "cells_in_the_ending": 1, "outer_planes_before_relaxing": "SrTe, SrTe at 3.3 Å", "on_the_relaxed_bare_face": "each element's outermost atom lies at a depth of 0.0 Å for Te and 0.1 Å for Sr", "hse06_gap_eV": 2.2, "r2scan_rvv10_gap_without_spin_orbit_coupling_eV": 2.1, "spin_orbit_coupling_included": true, "bare_ionisation_energy_eV": 4.62, "bare_electron_affinity_eV": 2.42}, "film": {"formula": "BiPO4", "space_group": "P3_121", "lattice_lengths_A": [6.953, 6.953, 6.444], "face": "(10-10)", "cells_in_the_ending": 1, "outer_planes_before_relaxing": "O, O₂ at 0.9 Å, BiP at 1.3 Å, BiO₂ at 1.6 Å", "on_the_relaxed_bare_face": "each element's outermost atom lies at a depth of 0.0 Å for O, 1.1 Å for P and 1.3 Å for Bi", "note": "The lattice lengths are the unstrained crystal's, and the bare levels the strained film's.", "hse06_gap_eV": 4.91, "r2scan_rvv10_gap_without_spin_orbit_coupling_eV": 4.89, "spin_orbit_coupling_included": true, "bare_ionisation_energy_eV": 8.71, "bare_electron_affinity_eV": 3.8}, "fit": "1 cell of BiPO₄(10-10) on 2 of SrTe(100), with [1-210] along [001], in 44.6 Å² and 78 atoms; the film is strained by +3.6% and −3.9% in the plane and +0.4% along its normal", "values": {"valence_offset_eV": -2.71, "conduction_offset_eV": 0.01, "work_of_separation_J_per_m2": 0.94, "shortest_distance_across_A": 2.56, "interface_dipole_eV": 1.38, "alignment": "between types I and II, as the two conduction edges are nearly level"}, "standard_errors": {"work_of_separation_J_per_m2": 0.01, "valence_offset_eV": 0.11, "conduction_offset_eV": 0.11, "interface_dipole_eV": 0.11, "shortest_distance_across_A": 0.1}, "definitions": {"valence_offset_eV": "The film's valence edge less the substrate's.", "conduction_offset_eV": "The film's conduction edge less the substrate's.", "work_of_separation_J_per_m2": "The energy to part the interface into two relaxed slabs, with the film still strained.", "shortest_distance_across_A": "The shortest distance between an atom of the substrate and one of the film.", "interface_dipole_eV": "How far joining raises the film's levels against the substrate's, from where a common vacuum level puts them.", "standard_errors": "Rough allowances for tied endings, a field in a slab, charge in r²SCAN's bands or a semimetal's gap on the k-mesh. They aren't statistical, and leave out the method's own error."}, "search": ["the learned potential PET-MAD, with D3's dispersion, relaxed 32 placings in its first search and 32 more in its further one, and has a work of separation of 1.00 J/m² for the reported placing", "SrTe ends, before relaxing and in one cell of its face, in SrTe, SrTe at 3.3 Å", "BiPO₄ ends, before relaxing and in one cell of its face, in O, O₂ at 0.9 Å, BiP at 1.3 Å, BiO₂ at 1.6 Å", "BiPO₄ is chiral, and the search may have laid it in either hand"], "other_endings": ["in the same DFT with BiPO₄ ending in O₂, BiP at 0.9 Å, O₂ at 1.8 Å, O at 2.4 Å, which ranks 0.02 J/m² behind: valence offset −2.92 eV, conduction offset −0.21 eV, dipole +1.60 eV and work of separation 0.92 J/m², with a bare ionisation energy of 9.13 eV for BiPO₄ and O–Sr nearest across (its joined cell's furthest atom, of O, moved 0.56 Å; less sure, for a field in a slab)", "in the same functional, on the earlier build, with BiPO₄ ending in O, BiO at 0.8 Å, PO at 1.3 Å, O at 2.4 Å (the cut goes through a plane of Bi₂PO₂, and leaves it partly filled, with BiPO), which ranks 0.89 J/m² behind: valence offset −2.48 eV, conduction offset +0.23 eV, dipole +1.76 eV and work of separation 0.20 J/m², with a bare ionisation energy of 8.85 eV for BiPO₄ and O–Sr nearest across (its joined cell's furthest atom, of O, moved 1.89 Å; less sure, for a field in a slab, a rearranged joined cell and a rearranged bare slab)"], "bonding": "shortest distance across 2.56 Å (O–Sr, the film's atom first); contacts within 1.17 times their covalent radii and 0.7 Å of both atoms' shortest: O–Sr 9.0 per nm² at 2.56–2.66 Å, Bi–Te 2.2 per nm² at 2.98 Å, P–Sr 4.5 per nm² at 3.14–3.22 Å", "structure": {"cell_A": [[4.723, 4.723, 0.0], [-4.723, 4.723, 0.0], [0.0, 0.0, 50.4]], "symbols": "Sr Te Sr Te Sr Te Sr Te Sr Te Sr Te Sr Te Sr Te Sr Te Sr Te Sr Te Sr Te O O Bi P O O O O O P Bi O O Bi P O O O O O Bi P O O O O O P Bi O O Bi P O O O O O Bi P O O O O O P Bi O O Bi P O O O", "substrate_atoms": 24, "positions_from_the_learned_potential_A": [[-2.36, 7.09, 7.34], [-4.72, 4.73, 7.21], [-4.72, 4.73, 10.55], [2.36, 2.37, 10.6], [2.36, 2.36, 13.9], [-4.72, 4.72, 13.9], [0.0, 0.0, 17.24], [2.36, 2.36, 17.24], [-2.34, 7.03, 20.62], [4.68, 4.74, 20.56], [4.46, 4.79, 23.97], [-2.32, 6.9, 23.9], [-2.36, 2.36, 7.34], [0.0, 4.73, 7.21], [0.01, 4.73, 10.55], [-2.36, 2.37, 10.6], [-2.36, 2.36, 13.9], [0.0, 4.72, 13.9], [0.0, 4.72, 17.24], [2.36, 7.08, 17.24], [-2.37, 2.4, 20.52], [0.05, 4.71, 20.56], [0.17, 4.66, 24.0], [-2.49, 2.6, 23.73], [-0.3, 4.38, 42.4], [-2.79, 4.57, 43.19], [0.15, 2.2, 41.87], [-1.83, 4.39, 42.08], [-1.89, 2.91, 41.38], [-2.18, 5.46, 40.98], [3.96, 5.19, 40.77], [0.82, 2.7, 39.83], [-0.91, 7.6, 39.76], [4.12, 4.36, 39.49], [1.8, 6.81, 39.28], [0.18, 5.05, 39.05], [-3.88, 4.33, 38.94], [-2.04, 5.92, 38.89], [0.22, 3.56, 38.68], [-1.25, 3.24, 38.42], [3.15, 4.99, 38.46], [1.09, 3.21, 37.49], [1.47, 6.75, 37.08], [-1.07, 6.96, 36.82], [2.45, 4.24, 36.11], [0.28, 6.75, 36.1], [0.4, 5.38, 35.4], [0.38, 7.91, 35.1], [1.49, 2.85, 34.7], [3.19, 4.96, 33.77], [-3.25, 5.25, 33.75], [1.79, 1.99, 33.46], [-0.47, 4.4, 33.22], [-2.07, 2.66, 33.08], [-1.44, 6.68, 33.09], [0.31, 8.32, 32.93], [2.62, 5.9, 32.69], [1.13, 5.67, 32.4], [0.93, 2.62, 32.35], [3.46, 5.57, 31.44], [-0.89, 4.39, 31.03], [-3.43, 4.6, 30.77], [0.21, 1.87, 30.16], [-2.05, 4.58, 30.04], [-1.86, 3.42, 29.06], [-2.08, 6.01, 29.42], [4.17, 5.2, 28.47], [1.19, 3.34, 28.0], [-0.27, 8.4, 26.41], [0.06, 0.29, 27.09], [-2.26, 2.62, 26.74], [0.38, 5.79, 28.03], [-3.12, 4.98, 27.08], [-1.7, 6.7, 27.29], [0.7, 4.55, 27.18], [-0.62, 4.21, 26.39], [-0.4, 1.43, 26.15], [1.7, 4.96, 26.1]], "relaxed_positions_A": [[-2.36, 7.09, 7.34], [-4.72, 4.73, 7.21], [-4.72, 4.73, 10.55], [2.36, 2.37, 10.6], [2.36, 2.36, 13.9], [-4.72, 4.72, 13.9], [0.0, 0.0, 17.24], [2.36, 2.36, 17.24], [-2.36, 7.03, 20.61], [4.66, 4.73, 20.6], [4.38, 4.78, 24.02], [-2.35, 6.86, 23.95], [-2.36, 2.36, 7.34], [0.0, 4.73, 7.21], [0.01, 4.73, 10.55], [-2.36, 2.37, 10.6], [-2.36, 2.36, 13.9], [0.0, 4.72, 13.9], [0.0, 4.72, 17.24], [2.36, 7.08, 17.24], [-2.38, 2.4, 20.49], [0.04, 4.7, 20.59], [0.17, 4.66, 24.0], [-2.52, 2.65, 23.75], [-0.25, 4.43, 42.43], [-2.74, 4.62, 43.22], [0.21, 2.25, 41.9], [-1.78, 4.44, 42.11], [-1.84, 2.97, 41.41], [-2.13, 5.51, 41.01], [4.01, 5.24, 40.8], [0.88, 2.75, 39.86], [-0.85, 7.65, 39.79], [4.17, 4.41, 39.52], [1.85, 6.86, 39.31], [0.24, 5.1, 39.08], [-3.83, 4.38, 38.97], [-1.99, 5.97, 38.92], [0.27, 3.61, 38.71], [-1.2, 3.29, 38.45], [3.2, 5.04, 38.49], [1.15, 3.26, 37.52], [1.53, 6.81, 37.1], [-1.01, 7.01, 36.85], [2.51, 4.29, 36.14], [0.34, 6.81, 36.13], [0.45, 5.43, 35.43], [0.43, 7.96, 35.13], [1.54, 2.9, 34.73], [3.24, 5.01, 33.8], [-3.19, 5.3, 33.78], [1.85, 2.04, 33.49], [-0.41, 4.45, 33.25], [-2.02, 2.72, 33.11], [-1.38, 6.73, 33.12], [0.36, 8.37, 32.96], [2.67, 5.95, 32.72], [1.19, 5.72, 32.43], [0.98, 2.67, 32.38], [3.51, 5.62, 31.47], [-0.84, 4.44, 31.06], [-3.38, 4.65, 30.8], [0.24, 1.9, 30.12], [-2.0, 4.61, 30.07], [-1.81, 3.43, 29.11], [-2.04, 6.03, 29.42], [4.17, 5.23, 28.51], [1.23, 3.31, 27.94], [-0.32, 8.42, 26.45], [0.05, 0.3, 27.12], [-2.26, 2.61, 26.72], [0.45, 5.77, 28.05], [-3.13, 4.95, 27.13], [-1.69, 6.66, 27.23], [0.73, 4.55, 27.17], [-0.62, 4.24, 26.4], [-0.39, 1.44, 26.18], [1.72, 4.98, 26.07]], "largest_force_eV_per_A": 0.071}, "notes_on_the_results": {"warnings": ["The slab of BiPO₄ carries a field, by which its levels are put 0.15 eV higher at the interface than in its middle. The values are less sure for that.", "The joined cell has rearranged, moving an atom of O in BiPO₄ by 1.9 Å, and another search could end elsewhere.", "Another arrangement ties with the reported one, so its values could have come first.", "The comparison with measurements was made on an earlier build than this pair's runs, and wasn't repeated on theirs.", "The comparison with measurements had no search of the whole zone, and took every spin–orbit shift from r²SCAN, so it doesn't test how the edges of BiPO₄ are found here."]}, "run_times": ["structure search with the learned potential PET-MAD and D3 (78 atoms): 335 s on 16 vCPUs (AMD EPYC).", "r²SCAN+rVV10 potentials and edges of a bulk crystal in our DFT code, 2 runs (2 to 18 atoms): 7 s each on 16 vCPUs (AMD EPYC).", "HSE06 band edges of a bulk crystal in our DFT code, 2 runs (2 to 18 atoms): 7 to 23 s each on 16 vCPUs (AMD EPYC).", "r²SCAN+rVV10 relaxation of a slab in our DFT code, 3 runs (24 to 78 atoms): 34 to 394 s each on 16 vCPUs (AMD EPYC, Intel Xeon).", "r²SCAN+rVV10 single point of a slab in our DFT code, 3 runs (24 to 78 atoms): 22 to 104 s each on 16 vCPUs (AMD EPYC, Intel Xeon).", "structure search with the learned potential PET-MAD and D3 (78 atoms): 348 s on 16 vCPUs (AMD EPYC).", "r²SCAN+rVV10 single point of a slab in our DFT code, 3 runs (78 atoms): 52 to 197 s each on 16 vCPUs (AMD EPYC, Intel Xeon).", "r²SCAN+rVV10 single point of a slab in our DFT code, 4 runs (24 to 54 atoms): 51 to 115 s each on 8 vCPUs (AMD EPYC, Intel Xeon).", "potentials and band edges of a bulk crystal in our DFT code, in r²SCAN+rVV10, 2 runs (2 to 18 atoms): 6 to 7 s each on 16 vCPUs (AMD EPYC, Intel Xeon).", "r²SCAN+rVV10 relaxation of a slab in our DFT code, 4 runs (54 to 78 atoms): 47 to 1,520 s each on 16 vCPUs (AMD EPYC, Intel Xeon).", "energies of bare slabs, with their faces cut and relaxed, in the learned potential PET-MAD with D3, 2 runs (54 atoms): 91 to 99 s each on 4 vCPUs (AMD EPYC).", "HSE06 band edges of SrTe, at listed points and over the zone, in our DFT code (2 atoms): 11 s on 16 vCPUs (Intel Xeon).", "HSE06 band edges of BiPO₄, at listed points and over the zone, in our DFT code (18 atoms): 28 s on 16 vCPUs (AMD EPYC).", "HSE06 band edges of BiPO₄ over the zone, without and with spin–orbit coupling, each started from r²SCAN, in our DFT code (18 atoms): 442 s on 16 vCPUs (Intel Xeon)."]}